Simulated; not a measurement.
{"series": "On surfaces of AlF₃, a metal atom takes 2 py", "what_changes": "the face or the site", "about": "These values are gathered from the members' own records, and the series may have further members that aren't given here. A pair of members is compared in the methods that have both. The methods disagree on it if two put it in opposite orders, each by more than any stated margin, and it's otherwise too close to tell if one is within that margin. Signs are counted likewise. A percentage is null where the mean size is within the margin. Agreement between methods doesn't show that they're right.", "quantities": [{"quantity": "the energy to take up the last ligand, in eV", "methods_and_checks": ["A model of a step in thermal atomic layer etching. Materials and reagents are varied systematically, so this pair needn't be a known or workable etch. Each value is the energy of its equation's right side less the left, so a large positive one is a very unfavourable step. What isn't in square brackets is a gas. Each gas is the one written molecule, though some would condense or form dimers, as those of Al and Ga do strongly. Plane-wave PAW DFT, with no zero-point terms. Learned potentials proposed the structures, r²SCAN+rVV10 converged them, and any other method is a single point on those. RPBE has no dispersion term, so can put a state that dispersion binds, as it does a large adsorbed molecule, far too high. This sort of step hasn't been checked against measurements on surfaces. With two or more ligands on the atom, one search alone can miss a far lower form. "], "members": [{"member": "amorphous AlF₃", "note": "[Al with 1 py] + pyridine → [Al with 2 py]. With 1 py, 1 of the surface's own F has gone to a new site, and that state's energy includes this, on which the methods can differ much. With 2 py, 1 of the surface's own F has gone to a new site, and that state's energy includes this, on which the methods can differ much. py is pyridine. By a learned potential, the surface with 2 py on its Al atom is metastable by about 0.3 eV. Its own record lists a doubt.", "r²SCAN+rVV10": -1.31, "HSE06-D3(BJ)": -1.26, "rev-vdW-DF2": -1.23, "RPBE": -0.35, "ωB97M-V": -1.33}, {"member": "α-AlF₃(01-12) at its fivefold site", "note": "[Al with 1 py] + pyridine → [Al with 2 py]. In r²SCAN+rVV10 the last py's uptake costs energy. Only forms that hold it on this Al atom were counted, so that state may be a forced one, whose energy includes the cost of opening the site, or a lower form was missed. The bonds that tie the atom to the surface fall from 5 to 4. py is pyridine. By a learned potential, the surface with 2 py on its Al atom is metastable by about 2.7 eV.", "r²SCAN+rVV10": 0.77, "HSE06-D3(BJ)": 0.79, "rev-vdW-DF2": 0.68, "RPBE": 1.36, "ωB97M-V": 0.75}, {"member": "α-AlF₃(01-12) at its sixfold site", "note": "[Al with 1 py] + pyridine → [Al with 2 py]. With 1 py, 1 of the surface's own F has gone to a new site, and that state's energy includes this, on which the methods can differ much. With 2 py, the Al atom has moved 2.8 Å from its site, and is already partly removed. py is pyridine. By a learned potential, the surface with 2 py on its Al atom is metastable by about 1.4 eV.", "r²SCAN+rVV10": -0.52, "HSE06-D3(BJ)": -0.55, "rev-vdW-DF2": -0.61, "RPBE": -0.27, "ωB97M-V": -0.54}, {"member": "α-AlF₃(01-12) with one added AlF₃ unit", "note": "[Al with 1 py] + pyridine → [Al with 2 py]. With 2 py, 1 of the surface's own F has gone to a new site, and that state's energy includes this, on which the methods can differ much. py is pyridine. By a learned potential, the surface with 1 py on its Al atom is metastable by about 0.8 eV. Its own record lists a doubt.", "r²SCAN+rVV10": -1.79, "HSE06-D3(BJ)": -1.93, "rev-vdW-DF2": -1.75, "ωB97M-V": -1.81}, {"member": "α-AlF₃(11-20)", "note": "[Al with 1 py] + pyridine → [Al with 2 py]. py is pyridine. By a learned potential, the surface with 2 py on its Al atom is metastable by about 0.3 eV.", "r²SCAN+rVV10": -1.59, "HSE06-D3(BJ)": -1.48, "rev-vdW-DF2": -1.33, "RPBE": -0.04, "ωB97M-V": -1.58}]}, {"quantity": "the energy for the atom to leave with its ligands, in eV", "methods_and_checks": ["A model of a step in thermal atomic layer etching. Materials and reagents are varied systematically, so this pair needn't be a known or workable etch. Each value is the energy of its equation's right side less the left, so a large positive one is a very unfavourable step. What isn't in square brackets is a gas. Each gas is the one written molecule, though some would condense or form dimers, as those of Al and Ga do strongly. Plane-wave PAW DFT, with no zero-point terms. Learned potentials proposed the structures, r²SCAN+rVV10 converged them, and any other method is a single point on those. RPBE has no dispersion term, so can put a state that dispersion binds, as it does a large adsorbed molecule, far too high. This sort of step hasn't been checked against measurements on surfaces. With two or more ligands on the atom, one search alone can miss a far lower form. "], "members": [{"member": "amorphous AlF₃", "note": "[Al with 2 py] → [vacancy] + AlF₃(py)₂. With 2 py, 1 of the surface's own F has gone to a new site, and that state's energy includes this, on which the methods can differ much. By a learned potential, the surface with 2 py on its Al atom is metastable by about 0.3 eV. Its own record lists a doubt.", "r²SCAN+rVV10": 4.48, "HSE06-D3(BJ)": 4.07, "rev-vdW-DF2": 3.81, "RPBE": 1.65, "ωB97M-V": 4.4}, {"member": "α-AlF₃(01-12) at its fivefold site", "note": "[Al with 2 py] → [vacancy] + AlF₃(py)₂. In r²SCAN+rVV10 the last py's uptake costs energy. Only forms that hold it on this Al atom were counted, so that state may be a forced one, whose energy includes the cost of opening the site, or a lower form was missed. The bonds that tie the atom to the surface fall from 5 to 4. By a learned potential, the surface with 2 py on its Al atom is metastable by about 2.7 eV. In r²SCAN+rVV10 the vacancy can heal by 0.7 eV.", "r²SCAN+rVV10": 4.29, "HSE06-D3(BJ)": 3.85, "rev-vdW-DF2": 3.49, "RPBE": 0.99, "ωB97M-V": 4.16}, {"member": "α-AlF₃(01-12) at its sixfold site", "note": "[Al with 2 py] → [vacancy] + AlF₃(py)₂. With 2 py, the Al atom has moved 2.8 Å from its site, and is already partly removed. By a learned potential, the surface with 2 py on its Al atom is metastable by about 1.4 eV. In r²SCAN+rVV10 the vacancy can heal by 0.8 eV.", "r²SCAN+rVV10": 5.33, "HSE06-D3(BJ)": 4.94, "rev-vdW-DF2": 4.57, "RPBE": 2.49, "ωB97M-V": 5.2}, {"member": "α-AlF₃(01-12) with one added AlF₃ unit", "note": "[Al with 2 py] → [vacancy] + AlF₃(py)₂. With 2 py, 1 of the surface's own F has gone to a new site, and that state's energy includes this, on which the methods can differ much. By a learned potential, the surface with 2 py on its Al atom is metastable by about 0.3 eV. Its own record lists a doubt.", "r²SCAN+rVV10": 3.82, "HSE06-D3(BJ)": 3.52, "rev-vdW-DF2": 3.21, "ωB97M-V": 3.75}, {"member": "α-AlF₃(11-20)", "note": "[Al with 2 py] → [vacancy] + AlF₃(py)₂. By a learned potential, the surface with 2 py on its Al atom is metastable by about 0.3 eV. In r²SCAN+rVV10 the vacancy can heal by 0.9 eV.", "r²SCAN+rVV10": 5.07, "HSE06-D3(BJ)": 4.65, "rev-vdW-DF2": 4.13, "RPBE": 1.35, "ωB97M-V": 4.92}]}, {"quantity": "the energy of the whole removal from this site, in eV", "methods_and_checks": ["A model of a step in thermal atomic layer etching. Materials and reagents are varied systematically, so this pair needn't be a known or workable etch. Each value is the energy of its equation's right side less the left, so a large positive one is a very unfavourable step. What isn't in square brackets is a gas. Each gas is the one written molecule, though some would condense or form dimers, as those of Al and Ga do strongly. Plane-wave PAW DFT, with no zero-point terms. Learned potentials proposed the structures, r²SCAN+rVV10 converged them, and any other method is a single point on those. RPBE has no dispersion term, so can put a state that dispersion binds, as it does a large adsorbed molecule, far too high. This sort of step hasn't been checked against measurements on surfaces. With two or more ligands on the atom, one search alone can miss a far lower form. "], "members": [{"member": "amorphous AlF₃", "note": "[surface] + 2 pyridine → [vacancy] + AlF₃(py)₂. Its own record lists a doubt.", "r²SCAN+rVV10": 1.49, "HSE06-D3(BJ)": 1.19, "rev-vdW-DF2": 1.09, "RPBE": 0.49, "ωB97M-V": 1.42}, {"member": "α-AlF₃(01-12) at its fivefold site", "note": "[surface] + 2 pyridine → [vacancy] + AlF₃(py)₂. In r²SCAN+rVV10 the vacancy can heal by 0.7 eV.", "r²SCAN+rVV10": 2.79, "HSE06-D3(BJ)": 2.5, "rev-vdW-DF2": 2.16, "RPBE": 1.3, "ωB97M-V": 2.69}, {"member": "α-AlF₃(01-12) at its sixfold site", "note": "[surface] + 2 pyridine → [vacancy] + AlF₃(py)₂. In r²SCAN+rVV10 the vacancy can heal by 0.8 eV.", "r²SCAN+rVV10": 2.86, "HSE06-D3(BJ)": 2.56, "rev-vdW-DF2": 2.21, "RPBE": 1.38, "ωB97M-V": 2.75}, {"member": "α-AlF₃(01-12) with one added AlF₃ unit", "note": "[surface] + 2 pyridine → [vacancy] + AlF₃(py)₂. Its own record lists a doubt.", "r²SCAN+rVV10": 0.61, "HSE06-D3(BJ)": 0.46, "rev-vdW-DF2": 0.25, "RPBE": -0.12, "ωB97M-V": 0.54}, {"member": "α-AlF₃(11-20)", "note": "[surface] + 2 pyridine → [vacancy] + AlF₃(py)₂. In r²SCAN+rVV10 the vacancy can heal by 0.9 eV.", "r²SCAN+rVV10": 1.38, "HSE06-D3(BJ)": 1.17, "RPBE": 0.3, "ωB97M-V": 1.28}]}]}